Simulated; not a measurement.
{"series": "Local modes of an interstitial H paired with another defect, in 3C-SiC", "what_changes": "the partner, with the pair's charge", "about": "These values are gathered from the members' own records, and the series may have further members that aren't given here. A pair of members is compared in the methods that have both. The methods disagree on it if two put it in opposite orders, each by more than any stated margin, and it's otherwise too close to tell if one is within that margin. Signs are counted likewise. A percentage is null where the mean size is within the margin. Agreement between methods doesn't show that they're right.", "quantities": [{"quantity": "the harmonic wavenumber of the highest local vibrational mode of the defect's light atoms and their neighbours, in cm⁻¹", "methods_and_checks": ["Plane-wave PAW DFT in VASP, by finite displacements, in cells of 64 to 224 sites. Each method relaxes the defect itself, on one fixed lattice. A mode counts as local only outside the host's phonon bands, so a defect with none may still vibrate faster than one whose mode lies in a gap between them. Another method's value is for the mode that is highest in r²SCAN, though it may not be that method's own highest. It's r²SCAN's value times their ratio, which may be from a smaller cell or fewer k-points. A small v is a vacancy. For modes of H, r²SCAN passed a check against 43 measured lines, mostly stretches, in Si, Ge, III–V and II–VI compounds and oxides. Taking the anharmonic fundamental where one is given, it was 3.3% off on average and 12% at worst, and its changes between defects in one host were 15% off, with the right sign in all 61 that were over 3%. Ten of those stretches have only a harmonic value, which was 5% too high on average. With the same anharmonic shifts, HSE06 was about 4% off (mostly too high), PBEsol 6% (mostly too low) and RPBE 3%."], "members": [{"member": "v_C–H_i(+1)", "note": "In r²SCAN it lies 57% above the host's phonon bands. The light atom with the largest share is H (94%), which is nearest to Si at 1.61 Å and Si at 1.69 Å.", "r²SCAN": 1516.0, "HSE06": 1493.0, "PBEsol": 1572.0, "RPBE": 1553.0}, {"member": "v_C–H_i(+3)", "note": "In r²SCAN no such mode was found. The H is substitutional."}, {"member": "v_C–H_i(0)", "note": "In r²SCAN it lies 36% above the host's phonon bands. The light atom with the largest share is H (94%), which is nearest to Si at 1.63 Å and Si at 1.64 Å.", "r²SCAN": 1311.0, "HSE06": 1192.0, "PBEsol": 1407.0, "RPBE": 1379.0}, {"member": "v_Si–H_i(-1)", "note": "In r²SCAN it lies 211% above the host's phonon bands. The light atom with the largest share is H (93%), which is nearest to C at 1.10 Å.", "r²SCAN": 3005.0, "HSE06": 3025.0, "PBEsol": 2883.0, "RPBE": 2969.0}, {"member": "H_i–H_i(0)", "note": "In r²SCAN it lies 237% above the host's phonon bands. The light atom with the largest share is H (95%), which is nearest to C at 1.08 Å and Si at 1.70 Å.", "r²SCAN": 3256.0, "HSE06": 3286.0, "PBEsol": 3049.0, "RPBE": 3167.0}, {"member": "B_C–H_i(0)", "note": "In r²SCAN it lies 168% above the host's phonon bands. The light atom with the largest share is H (92%), which is nearest to B at 1.18 Å and Si at 1.69 Å.", "r²SCAN": 2584.0, "HSE06": 2594.0, "PBEsol": 2461.0, "RPBE": 2496.0}, {"member": "B_Si–H_i(0)", "note": "In r²SCAN it lies 220% above the host's phonon bands. The light atom with the largest share is H (94%), which is nearest to C at 1.09 Å.", "r²SCAN": 3088.0, "HSE06": 3169.0, "PBEsol": 3015.0, "RPBE": 3047.0}, {"member": "C_Si–H_i(+1)", "note": "In r²SCAN it lies 208% above the host's phonon bands. The light atom with the largest share is H (93%), which is nearest to C at 1.09 Å.", "r²SCAN": 2970.0, "HSE06": 3091.0, "PBEsol": 2895.0, "RPBE": 2932.0}, {"member": "C_Si–H_i(0)", "note": "In r²SCAN it lies 196% above the host's phonon bands. The light atom with the largest share is H (93%), which is nearest to C at 1.10 Å.", "r²SCAN": 2857.0, "HSE06": 2942.0, "PBEsol": 2740.0, "RPBE": 2813.0}, {"member": "N_C–H_i(0)", "note": "In r²SCAN it lies 71% above the host's phonon bands. The light atom with the largest share is H (96%), which is nearest to Si at 1.70 Å and Si at 1.70 Å.", "r²SCAN": 1650.0, "HSE06": 1658.0, "PBEsol": 1587.0, "RPBE": 1598.0}, {"member": "O_C–H_i(+1)", "note": "In r²SCAN it lies 91% above the host's phonon bands. The light atom with the largest share is H (97%), which is nearest to Si at 1.62 Å and Si at 1.62 Å.", "r²SCAN": 1848.0, "HSE06": 1842.0, "PBEsol": 1885.0, "RPBE": 1880.0}, {"member": "Al_Si–H_i(0)", "note": "In r²SCAN it lies 194% above the host's phonon bands. The light atom with the largest share is H (93%), which is nearest to C at 1.10 Å and Al at 1.69 Å.", "r²SCAN": 2840.0, "HSE06": 2866.0, "PBEsol": 2617.0, "RPBE": 2719.0}, {"member": "P_Si–H_i(0)", "note": "In r²SCAN it lies 51% above the host's phonon bands. The light atom with the largest share is H (94%), which is nearest to P at 1.75 Å and Si at 1.83 Å.", "r²SCAN": 1456.0, "HSE06": 1472.0, "PBEsol": 1414.0, "RPBE": 1424.0}], "agreement": {"margin": 10.0, "all methods": {"on_each_member's_sign": {"agree": 12, "disagree": 0}, "on_each_pair's_order": {"agree": 64, "disagree": 1, "too_close_to_tell": 1}}, "HSE06 against r²SCAN": {"on_each_member's_sign": {"agree": 12, "disagree": 0}, "on_each_pair's_order": {"agree": 65, "disagree": 1}, "mean_difference": 20.8, "mean_absolute_difference_as_percent_of_the_mean_size": 1.9, "mean_absolute_difference_in_changes_between_members_as_percent_of_their_mean_size": 7.8}, "PBEsol against r²SCAN": {"on_each_member's_sign": {"agree": 12, "disagree": 0}, "on_each_pair's_order": {"agree": 64, "disagree": 1, "too_close_to_tell": 1}, "mean_difference": -71.3, "mean_absolute_difference_as_percent_of_the_mean_size": 4.3, "mean_absolute_difference_in_changes_between_members_as_percent_of_their_mean_size": 13.4}, "RPBE against r²SCAN": {"on_each_member's_sign": {"agree": 12, "disagree": 0}, "on_each_pair's_order": {"agree": 66, "disagree": 0}, "mean_difference": -33.7, "mean_absolute_difference_as_percent_of_the_mean_size": 2.4, "mean_absolute_difference_in_changes_between_members_as_percent_of_their_mean_size": 7.4}}}]}